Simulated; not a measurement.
{"material": "F-43m CdS(110) on F-43m ThNiSn(110)", "family": "junctions of semiconductors and insulators", "design": {"substrate": "ThNiSn", "film": "CdS F-43m", "fit": 1}, "method": "One abrupt interface between two stoichiometric slabs in vacuum, at 0 K, with the film strained to the substrate. Indices are on the axes of each space group's standard setting. Each crystal was relaxed beforehand in r²SCAN+rVV10 in VASP. The learned potential PET-MAD ranked its faces and endings, and with D3 chose the arrangement, and but for magnetic metals and some other magnets set the film's thinning and inner displacements and each slab's far face, which DFT holds as they are. r²SCAN+rVV10 in our DFT code (PAW, 480 eV, dipole correction) relaxed up to 6 Å on each side of the interface, and the same atoms of each slab alone, for up to three pairs of endings. The values are those of the pair with the highest work of separation less the cost of its two cuts, which is the potential's less what the bare slabs gain in DFT. Band edges are those of the unstrained bulk crystals in HSE06, plus any spin–orbit shift from r²SCAN in VASP, lined up by the atoms' potentials in each slab's middle, and followed to the interface along any field there.", "check_against_measurements": {"summary": "The valence offsets were compared with published measurements on 103 pairs, whatever face was measured, and the conduction offsets on 40, many of them derived from measured gaps. They were 0.91 and 0.93 eV off (root mean square). Half of the valence offsets were within 0.38 eV, but 19 missed by over 1 eV, and the worst by 3.9 eV. Sorted afterwards, those with a face that is said to be made neutral by a partly filled plane, or with a warning of a field, did no better than predicting no change, and those with a gap of over 6 eV were about 1.2 eV off. The work and the dipole are unchecked. About a fifth of the library was added after this comparison: most of its magnets, ordered alloys and semimetals, every crystal of over 24 atoms, and those with Pr, Nd or a noble gas.", "properties": {"valence offset": {"bar": "missed, with a mean error in a change of 0.92 eV, against a bar of 0.35 and 1.76 for predicting no change", "least_change_taken_as_resolved": "0.95 eV"}, "conduction offset": {"bar": "missed, with a mean error in a change of 0.70 eV, against a bar of 0.35 and 1.42 for predicting no change", "least_change_taken_as_resolved": "0.95 eV"}}}, "known_limit": "Our DFT code often warns that a k-mesh, which is shifted off Γ, lacks the crystal's symmetry. For 107 bulk crystals with that warning, the HSE06 gaps were within 0.1 eV of VASP's. Its effect on the slabs is untested.", "warnings": ["Nothing tests how far the two crystals would react in time, or whether this interface could be grown. Other faces, endings or oxygen contents can give very different values."], "caution": "Some of these results are doubtful; see the notes after them.", "substrate": {"formula": "ThNiSn", "space_group": "F-43m", "lattice_lengths_A": [6.542, 6.542, 6.542], "face": "(110)", "cells_in_the_ending": 1, "outer_planes_before_relaxing": "ThNiSn, ThNiSn at 2.3 Å", "on_the_relaxed_bare_face": "each element's outermost atom lies at a depth of 0.0 Å for Sn, 0.1 Å for Th and 0.3 Å for Ni", "hse06_gap_eV": 0.23, "r2scan_rvv10_gap_without_spin_orbit_coupling_eV": 0.43, "spin_orbit_coupling_included": true, "bare_ionisation_energy_eV": 3.72, "bare_electron_affinity_eV": 3.49}, "film": {"formula": "CdS", "space_group": "F-43m", "lattice_lengths_A": [5.862, 5.862, 5.862], "face": "(110)", "cells_in_the_ending": 1, "outer_planes_before_relaxing": "CdS, CdS at 2.1 Å", "on_the_relaxed_bare_face": "each element's outermost atom lies at a depth of 0.0 Å for S and 0.7 Å for Cd", "note": "The lattice lengths are the unstrained crystal's, and the bare levels the strained film's.", "hse06_gap_eV": 2.11, "r2scan_rvv10_gap_without_spin_orbit_coupling_eV": 1.5, "spin_orbit_coupling_included": true, "bare_ionisation_energy_eV": 6.66, "bare_electron_affinity_eV": 4.54}, "fit": "4 cells of CdS(110) on 3 of ThNiSn(110), with [1-10] along [1-1-2], in 90.8 Å² and 178 atoms; the film is strained by −3.4% and −3.4% in the plane and +3.8% along its normal", "values": {"valence_offset_eV": -1.83, "conduction_offset_eV": 0.05, "work_of_separation_J_per_m2": 1.58, "shortest_distance_across_A": 2.31, "interface_dipole_eV": 1.1, "alignment": "between types I and II, as the two conduction edges are nearly level"}, "standard_errors": {}, "definitions": {"valence_offset_eV": "The film's valence edge less the substrate's.", "conduction_offset_eV": "The film's conduction edge less the substrate's.", "work_of_separation_J_per_m2": "The energy to part the interface into two relaxed slabs, with the film still strained.", "shortest_distance_across_A": "The shortest distance between an atom of the substrate and one of the film.", "interface_dipole_eV": "How far joining raises the film's levels against the substrate's, from where a common vacuum level puts them."}, "search": ["the learned potential PET-MAD, with D3's dispersion, relaxed 32 placings, and has a work of separation of 1.57 J/m² for this one", "ThNiSn ends, before relaxing and in one cell of its face, in ThNiSn, ThNiSn at 2.3 Å", "CdS ends, before relaxing and in one cell of its face, in CdS, CdS at 2.1 Å"], "other_endings": [], "bonding": "shortest distance across 2.31 Å (S–Ni, the film's atom first); contacts within 1.17 times their covalent radii and 0.7 Å of both atoms' shortest: S–Ni 1.1 per nm² at 2.31 Å, Cd–Ni 2.2 per nm² at 2.46–2.61 Å, S–Sn 1.1 per nm² at 2.69 Å, Cd–Sn 2.2 per nm² at 2.76 Å, S–Th 6.6 per nm² at 2.83–3.04 Å, Cd–Th 1.1 per nm² at 3.31 Å", "structure": {"cell_A": [[4.626, 6.542, 0.0], [-9.252, 6.542, 0.0], [0.0, 0.0, 60.48]], "symbols": "Th Ni Sn Th Ni Sn Th Ni Sn Th Ni Sn Th Ni Sn Th Ni Sn Th Ni Sn Th Ni Sn Th Ni Sn Th Ni Sn Th Ni Sn Th Ni Sn Th Ni Sn Th Ni Sn Th Ni Sn Th Ni Sn Th Ni Sn Th Ni Sn Th Ni Sn Th Ni Sn Th Ni Sn Th Ni Sn Th Ni Sn Th Ni Sn Th Ni Sn Th Ni Sn Th Ni Sn Th Ni Sn Th Ni Sn Th Ni Sn Cd S Cd S Cd S Cd S Cd S Cd S Cd S Cd S Cd S Cd S Cd S Cd S Cd S Cd S Cd S Cd S Cd S Cd S Cd S Cd S Cd S Cd S Cd S Cd S Cd S Cd S Cd S Cd S Cd S Cd S Cd S Cd S Cd S Cd S Cd S Cd S Cd S Cd S Cd S Cd S Cd S Cd S Cd S Cd S", "substrate_atoms": 90, "positions_from_the_learned_potential_A": [[-2.32, 9.89, 7.95], [-4.63, 8.15, 8.09], [-2.32, 6.66, 7.83], [-4.63, 6.57, 10.16], [-2.32, 11.43, 10.19], [-4.63, 3.31, 10.2], [-2.31, 9.81, 12.51], [-0.0, 8.18, 12.51], [-2.31, 6.54, 12.51], [-4.63, 13.08, 14.82], [-2.31, 11.45, 14.82], [-4.63, 9.81, 14.82], [-2.31, 9.81, 17.14], [-4.63, 8.18, 17.14], [-2.31, 6.54, 17.14], [-4.63, 6.54, 19.45], [-2.31, 11.45, 19.45], [-4.63, 9.81, 19.45], [-2.31, 9.81, 21.76], [-4.63, 8.18, 21.76], [-2.31, 6.54, 21.76], [-4.63, 6.54, 24.08], [-6.94, 4.91, 24.08], [-4.63, 9.81, 24.08], [-2.29, 9.76, 26.32], [-4.62, 8.16, 26.4], [-2.35, 6.49, 26.43], [-4.68, 6.74, 28.83], [-6.87, 4.92, 28.46], [-4.59, 9.98, 28.48], [2.31, 3.35, 7.95], [-0.0, 1.61, 8.09], [-6.95, 6.66, 7.83], [-0.0, 0.03, 10.16], [2.31, 4.89, 10.19], [-4.63, 9.85, 10.2], [2.31, 3.27, 12.51], [-4.63, 8.18, 12.51], [-6.94, 6.54, 12.51], [0.0, 6.54, 14.82], [2.31, 4.91, 14.82], [-0.0, 3.27, 14.82], [2.31, 3.27, 17.14], [-0.0, 1.64, 17.14], [-6.94, 6.54, 17.14], [0.0, 0.0, 19.45], [2.31, 4.91, 19.45], [-0.0, 3.27, 19.45], [-6.94, 9.81, 21.76], [0.0, 1.64, 21.76], [-6.94, 6.54, 21.76], [0.0, 0.0, 24.08], [2.31, 4.91, 24.08], [-0.0, 3.27, 24.08], [-6.96, 9.78, 26.34], [0.0, 1.59, 26.48], [-6.93, 6.54, 26.4], [-9.02, 6.58, 29.0], [2.26, 4.94, 28.44], [0.0, 3.38, 28.6], [-2.32, 3.35, 7.95], [-0.0, 8.15, 8.09], [2.31, 6.66, 7.83], [-0.0, 6.57, 10.16], [-2.32, 4.89, 10.19], [0.0, 3.31, 10.2], [-2.31, 3.27, 12.51], [-0.0, 1.64, 12.51], [2.31, 6.54, 12.51], [-4.63, 6.54, 14.82], [-2.31, 4.91, 14.82], [-4.63, 3.27, 14.82], [-2.31, 3.27, 17.14], [0.0, 8.18, 17.14], [2.31, 6.54, 17.14], [-0.0, 6.54, 19.45], [-2.31, 4.91, 19.45], [-4.63, 3.27, 19.45], [-2.31, 3.27, 21.76], [0.0, 8.18, 21.76], [2.31, 6.54, 21.76], [-0.0, 6.54, 24.08], [-2.31, 4.91, 24.08], [-4.63, 3.27, 24.08], [-2.32, 3.22, 26.35], [0.0, 8.14, 26.47], [2.35, 6.54, 26.46], [-0.11, 6.62, 28.81], [-2.35, 4.82, 28.59], [-4.64, 3.5, 28.62], [-4.63, 9.33, 51.96], [-4.47, 11.68, 52.65], [3.82, 5.81, 50.44], [1.43, 5.05, 50.24], [-4.31, 9.11, 48.12], [-4.39, 11.62, 48.21], [3.83, 5.8, 46.03], [1.43, 5.04, 46.03], [-4.27, 9.07, 43.88], [-4.35, 11.58, 43.88], [3.83, 5.8, 41.73], [1.43, 5.04, 41.73], [-4.27, 9.07, 39.58], [-4.35, 11.58, 39.58], [3.83, 5.8, 37.43], [1.43, 5.04, 37.43], [-4.32, 9.07, 35.32], [-4.27, 11.58, 35.38], [3.58, 6.06, 33.63], [1.37, 4.89, 33.23], [-4.4, 9.15, 31.12], [-4.54, 11.75, 31.51], [-0.0, 6.06, 51.96], [0.16, 8.4, 52.65], [-0.8, 9.08, 50.44], [-3.19, 8.32, 50.24], [0.32, 5.83, 48.12], [0.24, 8.34, 48.21], [-0.8, 9.07, 46.03], [-3.19, 8.31, 46.03], [0.36, 5.8, 43.88], [0.28, 8.31, 43.88], [-0.8, 9.07, 41.73], [-3.19, 8.31, 41.73], [0.36, 5.8, 39.58], [0.28, 8.31, 39.58], [-0.8, 9.07, 37.43], [-3.19, 8.31, 37.43], [0.28, 5.78, 35.34], [0.31, 8.28, 35.27], [-0.72, 8.99, 33.11], [-3.18, 8.41, 33.16], [2.03, 5.18, 30.86], [0.4, 8.56, 30.8], [-6.94, 6.06, 51.96], [-6.78, 8.4, 52.65], [1.51, 2.54, 50.44], [-0.88, 1.78, 50.24], [-6.62, 5.83, 48.12], [-6.7, 8.34, 48.21], [1.51, 2.53, 46.03], [-0.88, 1.77, 46.03], [-6.58, 5.8, 43.88], [-6.66, 8.31, 43.88], [1.51, 2.53, 41.73], [-0.88, 1.77, 41.73], [-6.58, 5.8, 39.58], [-6.66, 8.31, 39.58], [1.51, 2.53, 37.43], [-0.88, 1.77, 37.43], [-6.49, 5.79, 35.25], [-6.7, 8.29, 35.22], [1.52, 2.32, 32.99], [-1.0, 1.97, 33.06], [-6.62, 5.16, 31.01], [-6.81, 7.85, 30.78], [-2.32, 2.79, 51.96], [-2.16, 5.13, 52.65], [-3.12, 5.81, 50.44], [-5.51, 5.05, 50.24], [-1.99, 2.56, 48.12], [-2.07, 5.07, 48.21], [-3.11, 5.8, 46.03], [-5.51, 5.04, 46.03], [-1.96, 2.53, 43.88], [-2.04, 5.04, 43.88], [-3.11, 5.8, 41.73], [-5.51, 5.04, 41.73], [-1.96, 2.53, 39.58], [-2.04, 5.04, 39.58], [-3.11, 5.8, 37.43], [-5.51, 5.04, 37.43], [-1.95, 2.63, 35.33], [-2.11, 5.12, 35.19], [-3.04, 5.89, 32.97], [-5.38, 4.96, 33.15], [-1.71, 2.61, 30.66], [-2.42, 6.14, 30.45]], "relaxed_positions_A": [[-2.32, 9.89, 7.95], [-4.63, 8.15, 8.09], [-2.32, 6.66, 7.83], [-4.63, 6.57, 10.16], [-2.32, 11.43, 10.19], [-4.63, 3.31, 10.2], [-2.31, 9.81, 12.51], [0.0, 8.18, 12.51], [-2.31, 6.54, 12.51], [-4.63, 13.08, 14.82], [-2.31, 11.45, 14.82], [-4.63, 9.81, 14.82], [-2.31, 9.81, 17.14], [-4.63, 8.18, 17.14], [-2.31, 6.54, 17.14], [-4.63, 6.54, 19.45], [-2.31, 11.45, 19.45], [-4.63, 9.81, 19.45], [-2.31, 9.81, 21.76], [-4.63, 8.18, 21.76], [-2.31, 6.54, 21.76], [-4.63, 6.54, 24.08], [-6.94, 4.91, 24.08], [-4.63, 9.81, 24.08], [-2.3, 9.79, 26.33], [-4.63, 8.17, 26.4], [-2.35, 6.52, 26.42], [-4.66, 6.76, 28.83], [-6.89, 4.89, 28.39], [-4.62, 10.0, 28.49], [2.31, 3.35, 7.95], [-0.0, 1.61, 8.09], [-6.95, 6.66, 7.83], [-0.0, 0.03, 10.16], [2.31, 4.89, 10.19], [-4.63, 9.85, 10.2], [2.31, 3.27, 12.51], [-4.63, 8.18, 12.51], [-6.94, 6.54, 12.51], [0.0, 6.54, 14.82], [2.31, 4.91, 14.82], [0.0, 3.27, 14.82], [2.31, 3.27, 17.14], [0.0, 1.64, 17.14], [-6.94, 6.54, 17.14], [0.0, 0.0, 19.45], [2.31, 4.91, 19.45], [0.0, 3.27, 19.45], [-6.94, 9.81, 21.76], [0.0, 1.64, 21.76], [-6.94, 6.54, 21.76], [0.0, 0.0, 24.08], [2.31, 4.91, 24.08], [0.0, 3.27, 24.08], [-6.97, 9.82, 26.35], [0.02, 1.59, 26.44], [-6.93, 6.56, 26.39], [-9.07, 6.6, 29.0], [2.28, 4.97, 28.42], [0.01, 3.39, 28.61], [-2.32, 3.35, 7.95], [-0.0, 8.15, 8.09], [2.31, 6.66, 7.83], [-0.0, 6.57, 10.16], [-2.32, 4.89, 10.19], [0.0, 3.31, 10.2], [-2.31, 3.27, 12.51], [0.0, 1.64, 12.51], [2.31, 6.54, 12.51], [-4.63, 6.54, 14.82], [-2.31, 4.91, 14.82], [-4.63, 3.27, 14.82], [-2.31, 3.27, 17.14], [0.0, 8.18, 17.14], [2.31, 6.54, 17.14], [0.0, 6.54, 19.45], [-2.31, 4.91, 19.45], [-4.63, 3.27, 19.45], [-2.31, 3.27, 21.76], [0.0, 8.18, 21.76], [2.31, 6.54, 21.76], [0.0, 6.54, 24.08], [-2.31, 4.91, 24.08], [-4.63, 3.27, 24.08], [-2.32, 3.23, 26.34], [-0.02, 8.15, 26.47], [2.35, 6.56, 26.45], [-0.09, 6.61, 28.81], [-2.39, 4.85, 28.53], [-4.61, 3.52, 28.64], [-4.63, 9.32, 51.95], [-4.47, 11.66, 52.64], [3.82, 5.8, 50.43], [1.43, 5.03, 50.23], [-4.31, 9.09, 48.11], [-4.39, 11.6, 48.2], [3.82, 5.79, 46.02], [1.43, 5.03, 46.02], [-4.27, 9.06, 43.87], [-4.35, 11.57, 43.87], [3.82, 5.79, 41.72], [1.43, 5.03, 41.72], [-4.27, 9.06, 39.57], [-4.35, 11.57, 39.57], [3.82, 5.79, 37.42], [1.43, 5.03, 37.42], [-4.34, 9.06, 35.3], [-4.26, 11.56, 35.39], [3.6, 6.05, 33.61], [1.4, 4.84, 33.23], [-4.34, 9.14, 31.1], [-4.5, 11.72, 31.52], [-0.01, 6.05, 51.95], [0.15, 8.39, 52.64], [-0.81, 9.07, 50.43], [-3.2, 8.31, 50.23], [0.31, 5.82, 48.11], [0.23, 8.33, 48.2], [-0.8, 9.06, 46.02], [-3.2, 8.3, 46.02], [0.35, 5.79, 43.87], [0.27, 8.3, 43.87], [-0.8, 9.06, 41.72], [-3.2, 8.3, 41.72], [0.35, 5.79, 39.57], [0.27, 8.3, 39.57], [-0.8, 9.06, 37.42], [-3.2, 8.3, 37.42], [0.28, 5.75, 35.31], [0.32, 8.26, 35.29], [-0.71, 8.95, 33.11], [-3.18, 8.38, 33.18], [2.08, 5.23, 30.86], [0.39, 8.54, 30.82], [-6.95, 6.05, 51.95], [-6.79, 8.39, 52.64], [1.5, 2.53, 50.43], [-0.89, 1.76, 50.23], [-6.63, 5.82, 48.11], [-6.71, 8.33, 48.2], [1.51, 2.52, 46.02], [-0.88, 1.76, 46.02], [-6.59, 5.79, 43.87], [-6.67, 8.3, 43.87], [1.51, 2.52, 41.72], [-0.88, 1.76, 41.72], [-6.59, 5.79, 39.57], [-6.67, 8.3, 39.57], [1.51, 2.52, 37.42], [-0.88, 1.76, 37.42], [-6.5, 5.78, 35.23], [-6.72, 8.28, 35.2], [1.51, 2.28, 32.91], [-1.01, 1.95, 33.04], [-6.58, 5.05, 30.98], [-6.85, 7.74, 30.69], [-2.32, 2.78, 51.95], [-2.16, 5.12, 52.64], [-3.12, 5.8, 50.43], [-5.51, 5.03, 50.23], [-2.0, 2.55, 48.11], [-2.08, 5.06, 48.2], [-3.12, 5.79, 46.02], [-5.51, 5.03, 46.02], [-1.96, 2.52, 43.87], [-2.04, 5.03, 43.87], [-3.12, 5.79, 41.72], [-5.51, 5.03, 41.72], [-1.96, 2.52, 39.57], [-2.04, 5.03, 39.57], [-3.12, 5.79, 37.42], [-5.51, 5.03, 37.42], [-1.94, 2.62, 35.29], [-2.12, 5.12, 35.19], [-3.02, 5.85, 32.91], [-5.36, 4.93, 33.16], [-1.76, 2.67, 30.59], [-2.39, 6.13, 30.45]], "largest_force_eV_per_A": 0.067}, "notes_on_the_results": {"warnings": ["Alone, the slab of ThNiSn has states deep in its gap, as a face that isn't fully reconstructed does. Its bare levels, the dipole and the work may therefore be far from a real surface's, and so may the line-up where the crystals hardly bond.", "The joined cell has rearranged, moving an atom of Cd in CdS by 1.8 Å, and another search could end elsewhere.", "The crystals have begun to react or mix, and the values include that. These atoms have lost at least half of their shortest bonds to their own crystal, and are bonded to the other: 1 S of CdS (from Cd to Ni)."]}, "run_times": ["structure search with the learned potential PET-MAD and D3 (178 atoms): 246 s on 16 vCPUs (AMD EPYC).", "r²SCAN+rVV10 potentials and edges of a bulk crystal in our DFT code, 2 runs (2 to 3 atoms): 6 to 13 s each on 16 vCPUs (AMD EPYC, Intel Xeon).", "HSE06 band edges of a bulk crystal in our DFT code, 2 runs (2 to 3 atoms): 7 to 14 s each on 16 vCPUs (AMD EPYC, Intel Xeon).", "r²SCAN+rVV10 relaxation of a slab in our DFT code, 3 runs (88 to 178 atoms): 83 to 1,139 s each on 16 vCPUs (AMD EPYC, Intel Xeon).", "r²SCAN+rVV10 single point of a slab in our DFT code, 3 runs (88 to 178 atoms): 88 to 605 s each on 16 vCPUs (AMD EPYC, Intel Xeon)."]}